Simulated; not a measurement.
{"property": "how strain changes a point defect's energies", "host": "wurtzite AlN", "formula": "AlN", "defect": "C on a site of N paired with Ca on a site of Al", "symbol": "C_N–Ca_Al", "method": "Plane-wave PAW DFT, in a supercell of 300 sites with one k-point at Γ, Gaussian smearing of 0.01 eV and no symmetry, at 0 K and without vibrations, dispersion or spin–orbit coupling. Each charge starts from its own lowest site, structure and spin, which a search of many sites, rebonded shapes and random moves had found in r²SCAN and HSE06, without strain and with an older build. HSE06 relaxed the atoms to 0.005 eV/Å without strain, and to 0.01 at each strain of the series. DD-r²SCAN and r²SCAN each moved the atoms again, without strain. Each method has its own lattice and elastic constants, and its cutoff's middle is 510 eV in HSE06, 570 eV in DD-r²SCAN and 570 eV in r²SCAN. DD-r²SCAN is a dielectric-dependent global hybrid on r²SCAN, whose 23.6% of exact exchange is the inverse of r²SCAN's optical permittivity. G₀W₀ gives only the slope of the host's gap, on r²SCAN's orbitals and lattice and among 6×6×2 k-points, and warned that its gap or screening isn't converged. Each relaxed cell was searched for lower electronic states, with an open shell's net spin held. A strained one starts from the unstrained structure and magnetic order, so another form may come lower under strain. Dipoles come from the stress less the perfect supercell's, averaged over the defect's own symmetry. Charged formation energies have Kumagai and Oba's correction, with r²SCAN's static permittivity and its slope in the strain. Their dipoles take the band edge's own slope, in place of the program's estimated offset.", "known_error": "Against measurements, and as a share of their mean size, HSE06 missed the volumes of 12 dopants in Si, Ge, GaAs and diamond by 20% on average, the pressure shifts of 16 levels in Si, Ge, GaAs and InP by 19%, and the traceless dipoles of 6 defects in Si and diamond by 26%, with every clear sign right. Most of those levels' shifts are largely the band's own. No other host was checked, and so no oxide or nitride.", "definitions": "Strain and stress are positive in tension. The conventional cell's a lies along x and its b in the plane of x and y, and tensors are listed as xx, yy, zz, yz, xz and xy. The elastic dipole is minus the formation energy's slope in the strain, with the atoms' chemical potentials fixed. The relaxation volume is that energy's slope in the pressure, where 1 Å³ is 6.24 meV/GPa. It's the crystal's change of volume at a fixed number of sites. An atom's listed neighbours are only its nearest, and may leave out bonds that are over about a tenth longer. A charged defect's values depend on where its electrons go, and have the Fermi level tied to the valence band's top unless they name the conduction band. Where a strain splits either edge, dipoles and slopes take its mean, while the series takes the highest valence state and the lowest conduction one. Under biaxial strain the crystal is a film on the named plane with a free face, and under uniaxial stress a bar along the named direction with free sides, both by linear elasticity. Slopes are for the printed orientation under each equivalent plane or direction. The series takes at each sign the one that lowers the energy most, as if the defect could turn. Each charge is oriented and turned by itself, so the difference of two charges' printed slopes needn't be a level's. The values hold only for the printed form and its copies under the host's symmetry. Any form on an unlike site or along an unlike bond (basal instead of along c, or the reverse) wasn't strained, though it can lie close in energy and have slopes of the other sign.", "notes": ["At the charge -2: In the search this pair lay above its separated parts at every Fermi level, so it isn't bound, and would last only while they can't move.", "By the search it can also take the charge +4, at which it wasn't strained."], "host_crystal": {"space_group": "P6_3mc", "a_b_c_Å": {"HSE06": [3.105, 3.105, 4.968], "DD-r²SCAN": [3.094, 3.094, 4.951], "r²SCAN": [3.107, 3.107, 4.979]}, "volume_per_atom_Å3": {"HSE06": 10.37, "DD-r²SCAN": 10.26, "r²SCAN": 10.41}, "bulk_modulus_GPa": {"HSE06": 212, "DD-r²SCAN": 220, "r²SCAN": 210}, "elastic_constants_in_HSE06_GPa": {"C11": 406, "C12": 140, "C13": 110, "C33": 381, "C44": 123, "C66": 133}, "band_gap_eV": {"HSE06": 5.62, "DD-r²SCAN": 6.79, "r²SCAN": 4.91}, "gap_under_pressure_meV_per_GPa": {"HSE06": 43.7, "DD-r²SCAN": 43.8, "r²SCAN": 42.1, "G₀W₀": 47.5}, "dipole_to_add_per_unit_charge_for_the_conduction_band_in_HSE06_eV": [12.2, 12.2, 4.4, 0.0, 0.0, 0.0]}, "states": [{"charge": 0, "net_spin_μB": 0, "structure_in_HSE06": {"point_group_within_0.1_Å": "m", "in_words": "One C has 3 Al at 1.95 to 2.02 Å and 1 Ca at 2.23 Å, and lies 0.52 Å from a site of N, which in the perfect crystal has 4 neighbours at a mean 1.89 Å. One Ca has 3 N at 2.18 to 2.24 Å, 1 C at 2.23 Å and 6 Al at 3.06 to 3.15 Å, and lies 0.19 Å from a site of Al, which in the perfect crystal has 4 neighbours at a mean 1.89 Å.", "nearest_atoms_Å": ["Ca 0.93 0.54 0.30", "C -0.93 -0.54 -0.30", "Al -0.49 -2.26 0.50", "Al -2.21 0.71 0.50", "Al -0.55 -0.32 -2.27", "N 2.82 -0.42 -0.24", "N 1.05 2.65 -0.24", "N 1.04 0.60 2.54", "Al 2.67 -0.32 -2.08", "Al 1.06 2.47 -2.08", "Al -0.51 -0.29 2.98"]}, "Bader_charges_and_volumes_in_HSE06": "C -1.80 e and 16.7 Å³; Ca +1.42 e and 11.1 Å³; the perfect host's Al +2.48 e and 3.7 Å³; the perfect host's N -2.48 e and 17.0 Å³", "elastic_dipole_eV": {"HSE06": [18.7, 21.1, 17.8, 0.2, 0.3, -2.1], "DD-r²SCAN": [20.5, 23.0, 17.7, 0.1, 0.2, -2.2], "r²SCAN": [19.1, 21.5, 17.2, 0.1, 0.2, -2.1]}, "relaxation_volume_Å3": {"HSE06": 14.5, "DD-r²SCAN": 14.7, "r²SCAN": 14.6}, "slopes_of_the_formation_energy": {"meV_per_%_of_biaxial_strain": {"(0 0 1)": {"HSE06": -295, "DD-r²SCAN": -335, "r²SCAN": -311}}, "meV_per_%_of_strain_under_uniaxial_stress": {"[1 0 0], [1 1 0]": {"HSE06": -89, "DD-r²SCAN": -103, "r²SCAN": -95}, "[0 1 0]": {"HSE06": -136, "DD-r²SCAN": -152, "r²SCAN": -143}}}}, {"charge": -1, "net_spin_μB": 1, "structure_in_HSE06": {"point_group_within_0.04_Å": "3m", "in_words": "One Ca has 3 N at 2.19 Å, 1 C at 2.25 Å and 12 Al at 3.10 to 3.17 Å, and lies on a site of Al, which in the perfect crystal has 4 neighbours at a mean 1.89 Å. One C has 3 Al at 1.92 Å and 1 Ca at 2.25 Å, and lies 0.35 Å from a site of N, which in the perfect crystal has 4 neighbours at a mean 1.89 Å. The host's other largest moves are N by 0.31 Å, N by 0.31 Å and N by 0.31 Å. The largest moments, in μB, are 0.56 on C and 0.11 on Ca.", "nearest_atoms_Å": ["Ca 0.00 0.00 -1.12", "C 0.00 0.00 1.12", "Al 0.00 -1.89 1.41", "Al -1.64 0.95 1.41", "Al 1.64 0.95 1.41", "N 0.00 -2.09 -1.79", "N 1.81 1.04 -1.79", "N -1.81 1.04 -1.79", "Al 0.00 -1.85 -3.61", "Al 1.60 0.93 -3.61", "Al -1.60 0.92 -3.61", "Al 1.56 -2.75 -1.13", "Al -1.56 -2.75 -1.13", "Al 3.17 0.03 -1.13", "Al -3.17 0.03 -1.13", "Al 1.60 2.73 -1.13", "Al -1.60 2.73 -1.13"]}, "Bader_charges_and_volumes_in_HSE06": "Ca +1.41 e and 11.1 Å³; C -2.35 e and 18.4 Å³", "elastic_dipole_eV": {"HSE06": [28.3, 28.3, 8.9, 0.0, 0.0, 0.0], "DD-r²SCAN": [29.4, 29.4, 9.3, 0.0, 0.0, 0.0], "r²SCAN": [28.0, 28.0, 8.3, 0.0, 0.0, 0.0]}, "relaxation_volume_Å3": {"HSE06": 15.9, "DD-r²SCAN": 15.9, "r²SCAN": 15.7}, "relaxation_volume_with_the_Fermi_level_at_the_conduction_band_Å3": {"HSE06": 8.9, "DD-r²SCAN": 8.9, "r²SCAN": 9.0}, "slopes_of_the_formation_energy": {"meV_per_%_of_biaxial_strain": {"(0 0 1)": {"HSE06": -515, "DD-r²SCAN": -537, "r²SCAN": -514}}, "meV_per_%_of_strain_under_uniaxial_stress": {"[1 0 0], [1 1 0], [0 1 0]": {"HSE06": -183, "DD-r²SCAN": -191, "r²SCAN": -183}}}}, {"charge": -2, "net_spin_μB": 0, "structure_in_HSE06": {"point_group_within_0.1_Å": "3m", "in_words": "One Ca has 3 N at 2.21 Å, 1 C at 2.31 Å and 12 Al at 3.12 to 3.16 Å, and lies on a site of Al, which in the perfect crystal has 4 neighbours at a mean 1.89 Å. One C has 3 Al at 1.87 Å and 1 Ca at 2.31 Å, and lies 0.45 Å from a site of N, which in the perfect crystal has 4 neighbours at a mean 1.89 Å. The host's other largest moves are Al by 0.38 Å, N by 0.31 Å, N by 0.31 Å and N by 0.31 Å.", "nearest_atoms_Å": ["Ca 0.00 0.00 -1.15", "C 0.00 0.00 1.16", "Al 0.00 -1.86 1.35", "Al -1.61 0.93 1.35", "Al 1.61 0.93 1.35", "N 0.00 -2.09 -1.88", "N 1.81 1.04 -1.88", "N -1.81 1.04 -1.88", "Al 0.00 0.00 3.40", "Al 0.00 -1.84 -3.69", "Al 1.59 0.92 -3.69", "Al -1.59 0.92 -3.69", "Al 1.56 -2.75 -1.20", "Al -1.56 -2.75 -1.20", "Al 3.16 0.03 -1.20", "Al -3.16 0.03 -1.20", "Al 1.60 2.72 -1.20", "Al -1.60 2.72 -1.20"]}, "Bader_charges_and_volumes_in_HSE06": "Ca +1.41 e and 11.1 Å³; C -2.99 e and 19.7 Å³", "elastic_dipole_eV": {"HSE06": [34.9, 34.9, 2.4, 0.0, 0.0, 0.0], "DD-r²SCAN": [36.2, 36.2, 2.7, 0.0, 0.0, 0.0], "r²SCAN": [34.4, 34.4, 1.8, 0.0, 0.0, 0.0]}, "relaxation_volume_Å3": {"HSE06": 17.1, "DD-r²SCAN": 17.1, "r²SCAN": 16.9}, "relaxation_volume_with_the_Fermi_level_at_the_conduction_band_Å3": {"HSE06": 3.1, "DD-r²SCAN": 3.1, "r²SCAN": 3.4}, "slopes_of_the_formation_energy": {"meV_per_%_of_biaxial_strain": {"(0 0 1)": {"HSE06": -683, "DD-r²SCAN": -709, "r²SCAN": -679}}, "meV_per_%_of_strain_under_uniaxial_stress": {"[1 0 0], [1 1 0], [0 1 0]": {"HSE06": -242, "DD-r²SCAN": -252, "r²SCAN": -242}}}}], "levels": [{"transition": "(0/-1)", "notes": ["These charges' lowest forms are different centres, on unlike sites, along unlike axes or with their parts exchanged. So this level and its shifts hold only if the defect can move from one to the other."], "above_the_valence_band_eV": {"HSE06": 1.37, "DD-r²SCAN": 1.82, "r²SCAN": 0.89}, "growth_of_its_distance_from_the_valence_band_meV_per_GPa": {"HSE06": 9, "DD-r²SCAN": 7, "r²SCAN": 7}, "growth_of_its_distance_from_the_conduction_band_meV_per_GPa": {"HSE06": 35, "DD-r²SCAN": 37, "r²SCAN": 35}}, {"transition": "(-1/-2)", "above_the_valence_band_eV": {"HSE06": 3.28, "DD-r²SCAN": 3.92, "r²SCAN": 2.8}, "growth_of_its_distance_from_the_valence_band_meV_per_GPa": {"HSE06": 8, "DD-r²SCAN": 8, "r²SCAN": 7}, "growth_of_its_distance_from_the_conduction_band_meV_per_GPa": {"HSE06": 36, "DD-r²SCAN": 36, "r²SCAN": 35}}], "agreement_of_the_methods": "Each of the defect's volumes and slopes has 3 methods. Of the 16 that aren't close to zero, they agree on every sign, and their range is a median 4% of the largest size. They agree on the order of the charges' volumes.", "series_in_HSE06": {"hydrostatic_pressure": {"volume_change_%": [-1.5, 0.0, 1.5], "pressure_GPa": [3.27, 0.0, -3.08], "band_gap_eV": [5.761, 5.623, 5.485], "charge_0": {"change_in_formation_energy_meV": [288, 0, -285], "mean_distance_from_C_to_its_3_nearest_Al_Å": [1.966, 1.975, 1.985], "mean_distance_from_Ca_to_its_3_nearest_N_Å": [2.193, 2.203, 2.214]}, "charge_-1": {"change_in_formation_energy_meV": [316, 0, -312], "mean_distance_from_Ca_to_its_3_nearest_N_Å": [2.181, 2.192, 2.203], "mean_distance_from_C_to_its_3_nearest_Al_Å": [1.908, 1.916, 1.924]}, "charge_-2": {"change_in_formation_energy_meV": [338, 0, -338], "mean_distance_from_Ca_to_its_3_nearest_N_Å": [2.199, 2.211, 2.222], "mean_distance_from_C_to_its_3_nearest_Al_Å": [1.863, 1.871, 1.88]}, "(0/-1)_between_different_centres_above_the_valence_band_eV": [1.397, 1.369, 1.342], "(-1/-2)_above_the_valence_band_eV": [3.3, 3.277, 3.251]}, "biaxial_strain_on_(0 0 1)": {"strain_%": [-2.0, -1.0, 0.0, 1.0, 2.0], "stress_GPa": [-10.51, -5.05, 0.0, 4.65, 8.92], "volume_change_per_unit_strain": 1.42, "band_gap_eV": [6.014, 5.84, 5.623, 5.405, 5.189], "rise_of_the_valence_top_beyond_its_mean_slope_meV": [28, -2, 0, -4, -15], "charge_0": {"change_in_formation_energy_meV": [528, 282, 0, -306, -630], "mean_distance_from_C_to_its_3_nearest_Al_Å": [1.956, 1.965, 1.975, 1.986, 1.997], "mean_distance_from_Ca_to_its_3_nearest_N_Å": [2.181, 2.193, 2.203, 2.215, 2.227]}, "charge_-1": {"change_in_formation_energy_meV": [983, 513, 0, -514, -1023], "mean_distance_from_Ca_to_its_3_nearest_N_Å": [2.171, 2.181, 2.192, 2.205, 2.219], "mean_distance_from_C_to_its_3_nearest_Al_Å": [1.886, 1.901, 1.916, 1.931, 1.946]}, "charge_-2": {"change_in_formation_energy_meV": [1295, 684, 0, -677, -1342], "mean_distance_from_Ca_to_its_3_nearest_N_Å": [2.187, 2.198, 2.211, 2.224, 2.237], "mean_distance_from_C_to_its_3_nearest_Al_Å": [1.844, 1.858, 1.871, 1.885, 1.899]}, "(0/-1)_between_different_centres_above_the_valence_band_eV": [1.824, 1.6, 1.369, 1.161, 0.976], "(-1/-2)_above_the_valence_band_eV": [3.59, 3.448, 3.277, 3.114, 2.959]}, "uniaxial_stress_along_[1 0 0]_unless_another_is_named": {"strain_%": [-1.0, 0.0, 1.0], "stress_GPa": [-3.53, 0.0, 3.35], "volume_change_per_unit_strain": 0.51, "band_gap_eV": [5.698, 5.623, 5.544], "charge_0": {"direction": ["[1 0 0]", null, "[0 1 0]"], "change_in_formation_energy_meV": [79, 0, -140], "mean_distance_from_C_to_its_3_nearest_Al_Å": [1.973, 1.975, 1.983], "mean_distance_from_Ca_to_its_3_nearest_N_Å": [2.2, 2.203, 2.207]}, "charge_-1": {"change_in_formation_energy_meV": [179, 0, -186], "mean_distance_from_Ca_to_its_3_nearest_N_Å": [2.188, 2.192, 2.197], "mean_distance_from_C_to_its_3_nearest_Al_Å": [1.911, 1.916, 1.921]}, "charge_-2": {"change_in_formation_energy_meV": [238, 0, -246], "mean_distance_from_Ca_to_its_3_nearest_N_Å": [2.206, 2.211, 2.215], "mean_distance_from_C_to_its_3_nearest_Al_Å": [1.867, 1.871, 1.876]}, "(0/-1)_between_different_centres_above_the_valence_band_eV": [1.469, 1.369, 1.323], "(-1/-2)_above_the_valence_band_eV": [3.336, 3.277, 3.217]}}, "run_times": ["HSE06 relaxation and search for lower states of the perfect supercell, in the DFT code (300 atoms): 30 s on one H100.", "HSE06 relaxation and search for lower states, in the DFT code, 3 runs (300 atoms): 31 to 106 s each on one H100.", "HSE06 relaxations and searches for lower states under strain of the perfect supercell, in the DFT code, 4 runs (300 atoms): 50 to 97 s each on one H200.", "HSE06 relaxations and searches for lower states under strain, in the DFT code, 3 runs (300 atoms): 179 to 436 s each on one H100.", "DD-r²SCAN relaxation and search for lower states of the perfect supercell, in the DFT code (300 atoms): 43 s on one H200.", "DD-r²SCAN relaxation and search for lower states, in the DFT code, 3 runs (300 atoms): 44 to 193 s each on one H100.", "r²SCAN relaxation and search for lower states of the perfect supercell, in the DFT code (300 atoms): 66 s on 16 vCPUs (AMD EPYC).", "r²SCAN relaxation and search for lower states, in the DFT code, 3 runs (300 atoms): 125 to 1,226 s each on 16 vCPUs (AMD EPYC 9755, Intel Xeon 6975P-C)."]}